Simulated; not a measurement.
{"formula": "Hf4Ni3Ir", "space_group": "Pm", "property": "Bader charges", "method": {"name": "r²SCAN, with Bader's analysis of the density", "program": "our DFT code", "known_error": "In our tests on over 100 crystals, our DFT code's and VASP's mean charges of an element differed by 0.01 e in the median, and by about 0.3 e at most, in perchlorates, where our DFT code's match a calculation with all the electrons."}, "notes": ["Sites are numbered by element in the order of the structure's list, and are given only where an element's atoms differ by 0.05 e or more.", "A Bader charge is not an oxidation state: in a salt it's usually smaller, and in an alloy it also counts how the atoms share the space.", "Our own script averages the atoms' charges, and gives any maximum of the density on a bond between two like atoms of a non-metal or metalloid to those atoms.", "Electrons between the atoms, as in an electride, count as an atom's unless the density has a maximum there.", "The values leave out spin–orbit coupling."], "structure": {"cell": {"a": 5.119, "b": 4.19, "c": 6.204, "beta": 90.08}, "sites": [["Hf", "1a", 0, 0, 0], ["Hf", "1a", 0.2211, 0, 0.505], ["Hf", "1b", 0.4999, 0.5, 0.1361], ["Hf", "1b", 0.7141, 0.5, 0.6477], ["Ni", "1a", 0.5021, 0, 0.8574], ["Ni", "1a", 0.6996, 0, 0.3735], ["Ni", "1b", 0.2141, 0.5, 0.7816], ["Ir", "1b", 0.0101, 0.5, 0.2826]], "relaxed_in": "r²SCAN", "starting_structure": "a guess, made by putting other elements into another crystal's structure, and relaxing or resizing it with learned potentials"}, "values": {"mean_charges_e": {"Hf": 1.56, "Ni": -1.34, "Ir": -2.21}, "charges_of_unlike_sites_e": {"Hf1": 1.56, "Hf2": 1.57, "Hf3": 1.59, "Hf4": 1.51, "Ni1": -1.48, "Ni2": -1.19, "Ni3": -1.34}, "mean_basin_volumes_Å3": {"Hf": 14.1, "Ni": 17.5, "Ir": 24.3}}, "ground_state": {"method": "r²SCAN", "program": "our DFT code", "energy_above_hull_meV_per_atom": 14, "magnetic_order": "none"}, "run_times": {"this_property": ["Our DFT code, r²SCAN single point with Bader charges (8 atoms, 640 k-points): 48 s on 16 vCPUs (AMD EPYC)."]}}